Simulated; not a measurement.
{"property": "how strain changes a point defect's energies", "host": "silicon", "formula": "Si", "defect": "S on a site of Si paired with Te on a site of Si", "symbol": "S_Si–Te_Si", "method": "Plane-wave PAW DFT, in a supercell of 256 sites with one k-point away from Γ, Gaussian smearing of 0.01 eV and no symmetry, at 0 K and without vibrations, dispersion or spin–orbit coupling. Each charge starts from its own lowest site, structure and spin, which a search of many sites, rebonded shapes and random moves had found in r²SCAN and HSE06, without strain and with an older build. HSE06 relaxed the atoms to 0.005 eV/Å without strain, and to 0.01 at each strain of the series. DD-r²SCAN and r²SCAN each moved the atoms again, without strain. Each method has its own lattice and elastic constants, and its cutoff's middle is 390 eV in HSE06, 450 eV in DD-r²SCAN and 450 eV in r²SCAN. DD-r²SCAN is a dielectric-dependent global hybrid on r²SCAN, whose 8.5% of exact exchange is the inverse of r²SCAN's optical permittivity. G₀W₀ gives only the slope of the host's gap, on r²SCAN's orbitals and lattice and among 6×6×6 k-points, and warned that its gap or screening isn't converged. Each relaxed cell was searched for lower electronic states, with an open shell's net spin held. A strained one starts from the unstrained structure and magnetic order, so another form may come lower under strain. Dipoles come from the stress less the perfect supercell's, averaged over the defect's own symmetry. Charged formation energies have Kumagai and Oba's correction, with r²SCAN's static permittivity and its slope in the strain. Their dipoles take the band edge's own slope, in place of the program's estimated offset.", "known_error": "Against measurements, and as a share of their mean size, HSE06 missed the volumes of 12 dopants in Si, Ge, GaAs and diamond by 20% on average, the pressure shifts of 16 levels in Si, Ge, GaAs and InP by 19%, and the traceless dipoles of 6 defects in Si and diamond by 26%, with every clear sign right. Most of those levels' shifts are largely the band's own. No other host was checked, and so no oxide or nitride.", "definitions": "Strain and stress are positive in tension. The conventional cell's a lies along x and its b in the plane of x and y, and tensors are listed as xx, yy, zz, yz, xz and xy. The elastic dipole is minus the formation energy's slope in the strain, with the atoms' chemical potentials fixed. The relaxation volume is that energy's slope in the pressure, where 1 Å³ is 6.24 meV/GPa. It's the crystal's change of volume at a fixed number of sites. An atom's listed neighbours are only its nearest, and may leave out bonds that are over about a tenth longer. A charged defect's values depend on where its electrons go, and have the Fermi level tied to the valence band's top unless they name the conduction band. Where a strain splits either edge, dipoles and slopes take its mean, while the series takes the highest valence state and the lowest conduction one. Under biaxial strain the crystal is a film on the named plane with a free face, and under uniaxial stress a bar along the named direction with free sides, both by linear elasticity. Slopes are for the printed orientation under each equivalent plane or direction. The series takes at each sign the one that lowers the energy most, as if the defect could turn. Each charge is oriented and turned by itself, so the difference of two charges' printed slopes needn't be a level's.", "notes": [], "host_crystal": {"space_group": "Fd-3m", "a_b_c_Å": {"HSE06": [5.439, 5.439, 5.439], "DD-r²SCAN": [5.438, 5.438, 5.438], "r²SCAN": [5.444, 5.444, 5.444]}, "volume_per_atom_Å3": {"HSE06": 20.11, "DD-r²SCAN": 20.1, "r²SCAN": 20.17}, "bulk_modulus_GPa": {"HSE06": 98, "DD-r²SCAN": 99, "r²SCAN": 97}, "elastic_constants_in_HSE06_GPa": {"C11": 169, "C12": 63, "C44": 81}, "band_gap_eV": {"HSE06": 1.14, "DD-r²SCAN": 1.13, "r²SCAN": 0.77}, "gap_under_pressure_meV_per_GPa": {"HSE06": -17.8, "DD-r²SCAN": -17.0, "r²SCAN": -17.7, "G₀W₀": -15.4}, "dipole_to_add_per_unit_charge_for_the_conduction_band_in_HSE06_eV": [-1.7, -1.7, -1.7, 0.0, 0.0, 0.0]}, "states": [{"charge": 2, "net_spin_μB": 0, "structure_in_HSE06": {"point_group_within_0.04_Å": "3m", "in_words": "One Te has 3 Si at 2.56 Å, and lies on a site of Si, which in the perfect crystal has 4 neighbours at a mean 2.35 Å. One S has 3 Si at 2.28 Å, and lies 0.84 Å from a site of Si, which in the perfect crystal has 4 neighbours at a mean 2.35 Å.", "nearest_atoms_Å": ["Te -0.93 0.93 0.93", "S 0.93 -0.93 -0.93", "Si 1.91 0.88 -1.91", "Si 1.91 -1.91 0.88", "Si -0.88 -1.91 -1.91", "Si -2.43 -0.51 2.43", "Si -2.43 2.43 -0.51", "Si 0.51 2.43 2.43"]}, "Bader_charges_and_volumes_in_HSE06": "Te -0.71 e and 35.0 Å³; S -1.39 e and 25.4 Å³", "elastic_dipole_eV": {"HSE06": [8.1, 8.1, 8.1, 4.8, -4.8, -4.8], "DD-r²SCAN": [8.3, 8.3, 8.3, 4.9, -4.9, -4.9], "r²SCAN": [8.3, 8.3, 8.3, 4.8, -4.8, -4.8]}, "relaxation_volume_Å3": {"HSE06": 13.2, "DD-r²SCAN": 13.5, "r²SCAN": 13.8}, "relaxation_volume_with_the_Fermi_level_at_the_conduction_band_Å3": {"HSE06": 7.5, "DD-r²SCAN": 8.0, "r²SCAN": 8.1}, "slopes_of_the_formation_energy": {"meV_per_%_of_biaxial_strain": {"(0 0 1), (0 1 0), (1 0 0)": {"HSE06": -101, "DD-r²SCAN": -105, "r²SCAN": -105}}, "meV_per_%_of_strain_under_uniaxial_stress": {"[1 1 0], [1 0 1], [0 1 -1]": {"HSE06": 4, "DD-r²SCAN": 3, "r²SCAN": 1}, "[1 -1 0], [1 0 -1], [0 1 1]": {"HSE06": -98, "DD-r²SCAN": -101, "r²SCAN": -100}}}}, {"charge": 1, "net_spin_μB": 1, "structure_in_HSE06": {"point_group_within_0.04_Å": "3m", "in_words": "One Te has 3 Si at 2.56 Å, and lies on a site of Si, which in the perfect crystal has 4 neighbours at a mean 2.35 Å. One S has 3 Si at 2.31 Å, and lies 0.81 Å from a site of Si, which in the perfect crystal has 4 neighbours at a mean 2.35 Å.", "nearest_atoms_Å": ["S -0.93 0.93 0.93", "Te 0.93 -0.93 -0.93", "Si 0.90 1.92 1.92", "Si -1.92 1.92 -0.90", "Si -1.92 -0.90 1.92", "Si -0.53 -2.42 -2.42", "Si 2.42 0.53 -2.42", "Si 2.42 -2.42 0.53"]}, "Bader_charges_and_volumes_in_HSE06": "Te -0.68 e and 34.7 Å³; S -1.33 e and 25.3 Å³", "elastic_dipole_eV": {"HSE06": [7.2, 7.2, 7.2, 3.1, -3.1, -3.1], "DD-r²SCAN": [7.6, 7.6, 7.6, 3.2, -3.2, -3.2], "r²SCAN": [7.5, 7.5, 7.5, 3.1, -3.1, -3.1]}, "relaxation_volume_Å3": {"HSE06": 11.8, "DD-r²SCAN": 12.3, "r²SCAN": 12.4}, "relaxation_volume_with_the_Fermi_level_at_the_conduction_band_Å3": {"HSE06": 8.9, "DD-r²SCAN": 9.5, "r²SCAN": 9.6}, "slopes_of_the_formation_energy": {"meV_per_%_of_biaxial_strain": {"(0 0 1), (0 1 0), (1 0 0)": {"HSE06": -91, "DD-r²SCAN": -96, "r²SCAN": -95}}, "meV_per_%_of_strain_under_uniaxial_stress": {"[1 1 0], [1 0 1], [0 1 -1]": {"HSE06": -9, "DD-r²SCAN": -11, "r²SCAN": -11}, "[1 -1 0], [1 0 -1], [0 1 1]": {"HSE06": -75, "DD-r²SCAN": -79, "r²SCAN": -77}}}}, {"charge": 0, "net_spin_μB": 0, "structure_in_HSE06": {"point_group_within_0.04_Å": "3m", "in_words": "One Te has 3 Si at 2.57 Å, and lies on a site of Si, which in the perfect crystal has 4 neighbours at a mean 2.35 Å. One S has 3 Si at 2.32 Å, and lies 0.77 Å from a site of Si, which in the perfect crystal has 4 neighbours at a mean 2.35 Å.", "nearest_atoms_Å": ["Te -0.92 -0.92 0.92", "S 0.92 0.92 -0.92", "Si -0.89 1.94 -1.94", "Si 1.94 1.94 0.89", "Si 1.94 -0.89 -1.94", "Si -2.40 0.57 2.40", "Si -2.40 -2.40 -0.57", "Si 0.57 -2.40 2.40"]}, "Bader_charges_and_volumes_in_HSE06": "Te -0.65 e and 34.5 Å³; S -1.30 e and 25.3 Å³", "elastic_dipole_eV": {"HSE06": [6.0, 6.0, 6.0, -1.3, -1.3, 1.3], "DD-r²SCAN": [6.4, 6.4, 6.4, -1.3, -1.3, 1.3], "r²SCAN": [6.3, 6.3, 6.3, -1.3, -1.3, 1.3]}, "relaxation_volume_Å3": {"HSE06": 9.8, "DD-r²SCAN": 10.3, "r²SCAN": 10.4}, "slopes_of_the_formation_energy": {"meV_per_%_of_biaxial_strain": {"(0 0 1), (0 1 0), (1 0 0)": {"HSE06": -76, "DD-r²SCAN": -81, "r²SCAN": -80}}, "meV_per_%_of_strain_under_uniaxial_stress": {"[1 1 0], [1 0 -1], [0 1 -1]": {"HSE06": -49, "DD-r²SCAN": -52, "r²SCAN": -51}, "[1 -1 0], [0 1 1], [1 0 1]": {"HSE06": -21, "DD-r²SCAN": -24, "r²SCAN": -24}}}}], "levels": [{"transition": "(+2/+1)", "above_the_valence_band_eV": {"HSE06": 0.8, "DD-r²SCAN": 0.71, "r²SCAN": 0.46}, "growth_of_its_distance_from_the_valence_band_meV_per_GPa": {"HSE06": -9, "DD-r²SCAN": -8, "r²SCAN": -9}, "growth_of_its_distance_from_the_conduction_band_meV_per_GPa": {"HSE06": -9, "DD-r²SCAN": -9, "r²SCAN": -9}}, {"transition": "(+1/0)", "above_the_valence_band_eV": {"HSE06": 1.07, "DD-r²SCAN": 1.0, "r²SCAN": 0.73}, "growth_of_its_distance_from_the_valence_band_meV_per_GPa": {"HSE06": -12, "DD-r²SCAN": -12, "r²SCAN": -12}, "growth_of_its_distance_from_the_conduction_band_meV_per_GPa": {"HSE06": -6, "DD-r²SCAN": -5, "r²SCAN": -6}}], "agreement_of_the_methods": "Each of the defect's volumes and slopes has 3 methods. Of the 17 that aren't close to zero, they agree on every sign, and their range is a median 5% of the largest size. They agree on the order of the charges' volumes.", "series_in_HSE06": {"hydrostatic_pressure": {"volume_change_%": [-1.5, 0.0, 1.5], "pressure_GPa": [1.52, 0.0, -1.42], "band_gap_eV": [1.109, 1.136, 1.162], "charge_+2": {"change_in_formation_energy_meV": [122, 0, -121], "the_same_at_the_conduction_band_meV": [68, 0, -69], "mean_distance_from_Te_to_its_3_nearest_Si_Å": [2.553, 2.562, 2.572], "mean_distance_from_S_to_its_3_nearest_Si_Å": [2.269, 2.281, 2.293]}, "charge_+1": {"change_in_formation_energy_meV": [108, 0, -109], "the_same_at_the_conduction_band_meV": [81, 0, -83], "mean_distance_from_Te_to_its_3_nearest_Si_Å": [2.554, 2.563, 2.573], "mean_distance_from_S_to_its_3_nearest_Si_Å": [2.293, 2.305, 2.319]}, "charge_0": {"change_in_formation_energy_meV": [89, 0, -91], "mean_distance_from_Te_to_its_3_nearest_Si_Å": [2.556, 2.567, 2.577], "mean_distance_from_S_to_its_3_nearest_Si_Å": [2.303, 2.317, 2.331]}, "(+2/+1)_above_the_valence_band_eV": [0.782, 0.796, 0.808], "(+1/0)_above_the_valence_band_eV": [1.049, 1.068, 1.086]}, "biaxial_strain_on_(0 0 1)_unless_another_is_named": {"strain_%": [-2.0, -1.0, 0.0, 1.0, 2.0], "stress_GPa": [-3.92, -1.9, 0.0, 1.8, 3.49], "volume_change_per_unit_strain": 1.26, "band_gap_eV": [0.89, 1.015, 1.136, 0.965, 0.799], "rise_of_the_valence_top_beyond_its_mean_slope_meV": [97, 46, 0, 86, 169], "what_spin–orbit_coupling_would_add_to_that_rise_meV": [0, 0, 0, -14, -16], "charge_+2": {"change_in_formation_energy_meV": [366, 186, 0, 62, 106], "the_same_at_the_conduction_band_meV": [-126, -56, 0, -280, -568], "mean_distance_from_Te_to_its_3_nearest_Si_Å": [2.547, 2.555, 2.562, 2.57, 2.578], "mean_distance_from_S_to_its_3_nearest_Si_Å": [2.263, 2.271, 2.281, 2.291, 2.301]}, "charge_+1": {"change_in_formation_energy_meV": [183, 109, 0, -33, -109], "the_same_at_the_conduction_band_meV": [-63, -12, 0, -204, -446], "mean_distance_from_Te_to_its_3_nearest_Si_Å": [2.55, 2.556, 2.563, 2.572, 2.58], "mean_distance_from_S_to_its_3_nearest_Si_Å": [2.286, 2.295, 2.305, 2.314, 2.321]}, "charge_0": {"change_in_formation_energy_meV": [-6, 28, 0, -128, -328], "mean_distance_from_Te_to_its_3_nearest_Si_Å": [2.554, 2.559, 2.567, 2.575, 2.583], "mean_distance_from_S_to_its_3_nearest_Si_Å": [2.298, 2.306, 2.317, 2.324, 2.328]}, "(+2/+1)_above_the_valence_band_eV": [0.614, 0.719, 0.796, 0.7, 0.581], "(+1/0)_above_the_valence_band_eV": [0.879, 0.987, 1.068, 0.974, 0.849], "notes": ["At +1% and +2%, (+1/0) lies in the conduction band, so the charge 0 isn't stable in the gap there, though the supercell holds it."]}, "uniaxial_stress_along_[1 1 0]_unless_another_is_named": {"strain_%": [-1.0, 0.0, 1.0], "stress_GPa": [-1.76, 0.0, 1.7], "volume_change_per_unit_strain": 0.59, "band_gap_eV": [1.027, 1.136, 1.048], "rise_of_the_valence_top_beyond_its_mean_slope_meV": [74, 0, 40], "what_spin–orbit_coupling_would_add_to_that_rise_meV": [-13, 0, -5], "charge_+2": {"direction": ["[1 1 0]", null, "[1 -1 0]"], "change_in_formation_energy_meV": [142, 0, -25], "the_same_at_the_conduction_band_meV": [-77, 0, -201], "mean_distance_from_Te_to_its_3_nearest_Si_Å": [2.556, 2.562, 2.563], "mean_distance_from_S_to_its_3_nearest_Si_Å": [2.273, 2.281, 2.282]}, "charge_+1": {"direction": ["[1 1 0]", null, "[1 -1 0]"], "change_in_formation_energy_meV": [66, 0, -42], "the_same_at_the_conduction_band_meV": [-43, 0, -130], "mean_distance_from_Te_to_its_3_nearest_Si_Å": [2.558, 2.563, 2.565], "mean_distance_from_S_to_its_3_nearest_Si_Å": [2.298, 2.305, 2.308]}, "charge_0": {"direction": ["[1 -1 0]", null, "[1 1 0]"], "change_in_formation_energy_meV": [-11, 0, -58], "mean_distance_from_Te_to_its_3_nearest_Si_Å": [2.561, 2.567, 2.569], "mean_distance_from_S_to_its_3_nearest_Si_Å": [2.309, 2.317, 2.321]}, "(+2/+1)_above_the_valence_band_eV": [0.721, 0.796, 0.779], "(+1/0)_above_the_valence_band_eV": [0.991, 1.068, 1.053], "notes": ["At +1%, (+1/0) lies in the conduction band, so the charge 0 isn't stable in the gap there, though the supercell holds it."]}}, "run_times": ["HSE06 relaxation and search for lower states of the perfect supercell, in the DFT code (256 atoms): 30 s on one H200.", "HSE06 relaxation and search for lower states, in the DFT code, 3 runs (256 atoms): 42 to 54 s each on one H100.", "HSE06 relaxations and searches for lower states under strain of the perfect supercell, in the DFT code, 2 runs (256 atoms): 59 to 105 s each on one H100.", "HSE06 relaxations and searches for lower states under strain of the perfect supercell, in the DFT code, 2 runs (256 atoms): 61 to 65 s each on one H200.", "HSE06 relaxations and searches for lower states under strain, in the DFT code, 3 runs (256 atoms): 282 to 311 s each on one H100.", "DD-r²SCAN relaxation and search for lower states of the perfect supercell, in the DFT code (256 atoms): 47 s on one H200.", "DD-r²SCAN relaxation and search for lower states, in the DFT code, 3 runs (256 atoms): 54 to 94 s each on one H100.", "r²SCAN relaxation and search for lower states of the perfect supercell, in the DFT code (256 atoms): 158 s on 16 vCPUs (AMD EPYC).", "r²SCAN relaxation and search for lower states, in the DFT code, 3 runs (256 atoms): 266 to 953 s each on 16 vCPUs (AMD EPYC 9755, Intel Xeon 6975P-C)."]}